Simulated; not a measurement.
{"subject": "Diffusion of Zr in place of Al, with one Al vacancy, along the Σ3 (111)[1-10] symmetric tilt boundary of IrAl (CsCl type)", "series": ["Vacancies, alone or with a guest, diffusing along the Σ3 (111)[1-10] symmetric tilt boundary of IrAl (CsCl type), in which the moving element changes", "Diffusion of Zr in place of Al, with one Al vacancy, along grain boundaries of IrAl (CsCl type), in which the boundary changes"], "method": "Plane-wave PAW r²SCAN, at a cutoff of 570 eV, with no spin–orbit coupling, zero-point energy, tunnelling or entropy. The periodic cell has 128 sites and one defect, 8.5 Å from its images. Its size is fixed, as are the atoms at its second boundary, 14.5 Å away. The perfect crystal's cell has 128 sites, and meshes that are about as dense. A learned potential proposed the defect's forms and the hops between them, some of several atoms at once, within about 4.5 Å of the boundary. An optimiser of ours then relaxed on r²SCAN's forces the forms that might be lowest, and the forms and saddles of the lowest routes, aiming at 0.03 eV/Å, on 6 k-points and with a Gaussian smearing of 0.25 eV. Those runs had no spin. It passed by those of the host's hops that the potential, corrected by the case's DFT results, put about 0.3 eV or more under their route's top. Hops in which atoms pass from site to site in a ring round the cell, or that take an antisite about half its width from the rest of the defect, were left out. Each relaxed hop was traced from end to end, in steps that move no atom by more than about 1 Å, so a short one may have no points but its ends and its top. No frequencies were calculated. Each energy is a single point on 32 k-points, with a search for lower electronic states, extrapolated from a smearing of 0.15 eV. There the program solves a few k-points and interpolates to the rest, and the search's trials take a coarser mesh. The other methods are such single points on r²SCAN's deciding structures, on 32 k-points, scaled to their own volume of IrAl: PBEsol (330 eV, lengths × 0.9984) and RPBE (330 eV, lengths × 1.0128). Lengths, charges and moments are r²SCAN's. A route is a chain of hops that carries Zr on without end, at least partly along the named direction, and its migration barrier is its highest point over that defect's lowest form. A guest and its vacancy or extra atom travel together, within about half the cell's width, so routes on which they part are left out. Of the host's atoms only Al was sent from site to site, so forms and routes with antisites weren't sought, though any that turned up count. They could raise or lower the barrier. Each migration barrier counts from the lowest state in its own cell, so where the boundary binds the mover it can have a higher one than the crystal and still carry more.", "known_errors": "In random cases without a gap, a second search, twice as hard and on another potential, changed the easiest direction's value by 0.03 eV on average (2% of the mean value), and by over 0.1 eV in 4 of 32, and the other direction's by 0.02 eV on average (1% of the mean value), and by over 0.1 eV in 3 of 32. In tests, mostly of metals' grain boundaries, a new search in a cell of about twice the area changed the easiest direction's value by 0.15 eV on average (8% of the mean value), and by over 0.1 eV in 7 of 12, and the other direction's by 0.13 eV on average (6% of the mean value), and by over 0.1 eV in 3 of 11. One ordered boundary or interface at 0 K isn't a real one, which is more disordered and has many routes. Perfect IrAl is barely stable against vacancies, and in r²SCAN slightly unstable. ", "lab_check": "Too few measurements could be compared to pass or fail our migration barriers in conducting compounds. The mean error of r²SCAN was 1.56 eV for 3 loosely measured activation energies of guests in films of TiN (205% of their size, with all of ours too high). Such measurements disagree widely, and a film may have open gaps between its grains.", "clean_boundary": {"method": "r²SCAN", "crystal": "CsCl type", "sigma": 3, "disorientation_deg": 60.0, "energy_J_m2": 1.556, "excess_volume_A": 0.63, "work_of_separation_J_m2": 3.53, "roomiest_hole_radius_A": 2.11, "roomiest_hole_radius_in_the_bulk_A": 1.67, "repeat_in_coincidence_cells": 1, "found_by": "A search of 949 trials on interatomic potentials, ranked by the learned PET-MAD, varied the grains' slide, the boundary's number of atoms and its repeat, at the crystal's composition. r²SCAN relaxed the lowest candidates, and this is the lowest of those that ended soundly, or the simplest that ties with it."}, "in_the_perfect_crystal": [{"defect": "Zr in place of Al, with one Al vacancy", "searched": {"PET-MAD": {"starts": 20, "forms": 4, "paths": 3}, "r²SCAN": {"forms": 4, "paths": 1}}, "forms": [{"form": "A", "Zr": {"neighbours_A": {"Ir": [2.65, 2.66, 2.66, 2.66, 2.67, 2.68, 2.68, 2.7], "Al": [3.01, 3.01, 3.01, 3.05, 3.05, 3.05]}, "next_atom_beyond_those_A": 4.22, "Voronoi_volume_A3": 14.4, "from_the_nearest_Al_site_A": 0.04, "Bader_charge_e": 1.79}, "emptiest_Al_site_before_it_was_emptied": {"neighbours_A": {"Ir": [2.59, 2.59, 2.59, 2.59, 2.59, 2.59, 2.59, 2.59], "Al": [2.99, 2.99, 2.99, 2.99, 2.99, 2.99]}, "next_atom_beyond_those_A": 4.23, "Voronoi_volume_A3": 13.4}, "nearest_atom_to_that_site_now_A": 2.49, "Zr_to_that_A": 5.14, "over_the_lowest_form_eV": {"r²SCAN": 0.0}}, {"form": "B", "Zr": {"neighbours_A": {"Ir": [2.63, 2.63, 2.63, 2.63, 2.7, 2.7, 2.7, 2.7], "Al": [3.01, 3.01, 3.01, 3.01, 3.09]}, "next_atom_beyond_those_A": 4.15, "Voronoi_volume_A3": 14.8, "from_the_nearest_Al_site_A": 0.08, "Bader_charge_e": 1.77}, "emptiest_Al_site_before_it_was_emptied": {"neighbours_A": {"Ir": [2.59, 2.59, 2.59, 2.59, 2.59, 2.59, 2.59, 2.59], "Al": [2.99, 2.99, 2.99, 2.99, 2.99, 2.99]}, "next_atom_beyond_those_A": 4.23, "Voronoi_volume_A3": 13.4}, "nearest_atom_to_that_site_now_A": 2.6, "Zr_to_that_A": 2.91, "over_the_lowest_form_eV": {"r²SCAN": 0.03}}, {"form": "C", "Zr": {"neighbours_A": {"Ir": [2.65, 2.65, 2.66, 2.67, 2.67, 2.67, 2.68, 2.68], "Al": [3.01, 3.01, 3.01, 3.01, 3.04, 3.04]}, "next_atom_beyond_those_A": 4.23, "Voronoi_volume_A3": 14.3, "from_the_nearest_Al_site_A": 0.03, "Bader_charge_e": 1.78}, "emptiest_Al_site_before_it_was_emptied": {"neighbours_A": {"Ir": [2.59, 2.59, 2.59, 2.59, 2.59, 2.59, 2.59, 2.59], "Al": [2.99, 2.99, 2.99, 2.99, 2.99, 2.99]}, "next_atom_beyond_those_A": 4.23, "Voronoi_volume_A3": 13.4}, "nearest_atom_to_that_site_now_A": 2.57, "Zr_to_that_A": 4.21, "over_the_lowest_form_eV": {"r²SCAN": 0.07}}], "main_hops": [{"hop": 1, "between_forms": ["B", "B"], "atoms_that_move_A": [["Zr", 2.83]], "Zr_at_the_top": {"neighbours_A": {"Ir": [2.46, 2.46, 2.46, 2.46]}, "next_atom_beyond_those_A": 3.3, "Voronoi_volume_A3": 18.7, "Bader_charge_e": 1.75}, "top_over_its_two_ends_eV": {"r²SCAN": [3.31, 3.31]}, "top_over_the_lowest_form_eV": {"r²SCAN": 3.34}}], "lowest_route_in_any_direction": {"hops_in_a_repeat": 5, "repeat_A": 2.99, "highest_hop": 1, "migration_barrier_eV": {"r²SCAN": 3.34, "PBEsol": 3.28, "RPBE": 3.02}}}], "at_the_boundary": [{"defect": "Zr in place of Al, with one Al vacancy", "searched": {"PET-MAD": {"starts": 47, "forms": 24, "paths": 41}, "r²SCAN": {"forms": 6, "paths": 3}}, "forms": [{"form": "A", "Zr": {"height_A": 0.06, "neighbours_A": {"Ir": [2.79, 2.79, 2.79, 2.8, 2.82, 2.82, 2.94, 3.02], "Al": [3.15, 3.15, 3.17, 3.17, 3.18, 3.18]}, "next_atom_beyond_those_A": 4.22, "Voronoi_volume_A3": 18.1, "from_the_nearest_Al_site_A": 0.06, "Bader_charge_e": 1.85}, "emptiest_Al_site_before_it_was_emptied": {"height_A": 3.79, "neighbours_A": {"Ir": [2.5, 2.58, 2.58, 2.58, 2.59, 2.6, 2.6, 2.6], "Al": [2.98, 2.98, 2.98, 3.05, 3.05, 3.05]}, "next_atom_beyond_those_A": 4.22, "Voronoi_volume_A3": 13.3}, "nearest_atom_to_that_site_now_A": 2.41, "Zr_to_that_A": 4.45, "over_the_lowest_form_eV": {"r²SCAN": 0.0}}, {"form": "B", "Zr": {"height_A": 0.1, "neighbours_A": {"Ir": [2.76, 2.77, 2.77, 2.84, 2.84, 2.84, 2.91, 3.06], "Al": [3.11, 3.11, 3.11, 3.2, 3.2, 3.2]}, "next_atom_beyond_those_A": 4.23, "Voronoi_volume_A3": 18.0, "from_the_nearest_Al_site_A": 0.1, "Bader_charge_e": 1.86}, "emptiest_Al_site_before_it_was_emptied": {"height_A": 1.96, "neighbours_A": {"Ir": [2.53, 2.53, 2.53, 2.65, 2.65, 2.65, 2.7], "Al": [3.05, 3.05, 3.05, 3.13, 3.13, 3.13]}, "next_atom_beyond_those_A": 3.92, "Voronoi_volume_A3": 15.2}, "nearest_atom_to_that_site_now_A": 2.49, "Zr_to_that_A": 5.23, "over_the_lowest_form_eV": {"r²SCAN": 0.07}}, {"form": "C", "Zr": {"height_A": 0.06, "neighbours_A": {"Ir": [2.78, 2.78, 2.79, 2.81, 2.81, 2.84, 2.91, 3.04], "Al": [3.15, 3.15, 3.16, 3.19, 3.19]}, "next_atom_beyond_those_A": 4.19, "Voronoi_volume_A3": 18.8, "from_the_nearest_Al_site_A": 0.07, "Bader_charge_e": 1.83}, "emptiest_Al_site_before_it_was_emptied": {"height_A": 1.96, "neighbours_A": {"Ir": [2.53, 2.53, 2.53, 2.65, 2.65, 2.65, 2.7], "Al": [3.05, 3.05, 3.05, 3.13, 3.13, 3.13]}, "next_atom_beyond_those_A": 3.92, "Voronoi_volume_A3": 15.2}, "nearest_atom_to_that_site_now_A": 2.58, "Zr_to_that_A": 3.07, "over_the_lowest_form_eV": {"r²SCAN": 0.27}}, {"form": "D", "Zr": {"height_A": 1.53, "neighbours_A": {"Ir": [2.62, 2.62, 2.66, 2.76, 2.9, 2.9, 3.1], "Al": [3.07, 3.07, 3.26, 3.26]}, "next_atom_beyond_those_A": 3.42, "Voronoi_volume_A3": 18.8, "from_the_nearest_Al_site_A": 0.46, "Bader_charge_e": 1.83}, "emptiest_Al_site_before_it_was_emptied": {"height_A": 0.0, "neighbours_A": {"Ir": [2.76, 2.76, 2.76, 2.76, 2.76, 2.76, 2.97, 2.97], "Al": [3.13, 3.13, 3.13, 3.13, 3.13, 3.13]}, "next_atom_beyond_those_A": 4.23, "Voronoi_volume_A3": 17.4}, "nearest_atom_to_that_site_now_A": 2.75, "Zr_to_that_A": 2.75, "over_the_lowest_form_eV": {"r²SCAN": 1.16}}], "main_hops": [{"hop": 1, "between_forms": ["C", "D"], "atoms_that_move_A": [["Zr", 2.69]], "Zr_at_the_top": {"height_A": 0.49, "neighbours_A": {"Ir": [2.58, 2.58, 2.78, 2.78, 2.8], "Al": [2.87]}, "next_atom_beyond_those_A": 3.22, "Voronoi_volume_A3": 21.2, "Bader_charge_e": 1.79}, "top_over_its_two_ends_eV": {"r²SCAN": [1.77, 0.88]}, "top_over_the_lowest_form_eV": {"r²SCAN": 2.04}}], "lowest_route_along_[1-10]": {"hops_in_a_repeat": 10, "repeat_A": {"[1-10]": 2.12, "[11-2]": 3.67}, "highest_hop": 1, "migration_barrier_eV": {"r²SCAN": 2.04, "PBEsol": 2.07, "RPBE": 1.85}}, "lowest_route_along_[11-2]": {"hops_in_a_repeat": 10, "repeat_A": {"[1-10]": 2.12, "[11-2]": 3.67}, "highest_hop": 1, "migration_barrier_eV": {"r²SCAN": 2.04, "PBEsol": 2.07, "RPBE": 1.85}}}], "result": {"in the perfect crystal": {"migration_barrier_eV": {"r²SCAN": 3.34, "PBEsol": 3.28, "RPBE": 3.02}}, "along [1-10]": {"migration_barrier_eV": {"r²SCAN": 2.04, "PBEsol": 2.07, "RPBE": 1.85}}, "along [11-2]": {"migration_barrier_eV": {"r²SCAN": 2.04, "PBEsol": 2.07, "RPBE": 1.85}}, "with_the_segregation_energy_counted": {"about": "That difference plus the segregation energy is the change in the activation energy of the flux that this defect carries, while it's dilute and in equilibrium with the perfect crystal. A strongly bound one soon fills its sites, and then gains less. Another defect may carry more.", "easiest_direction_less_the_perfect_crystal_eV": {"r²SCAN": -1.91, "PBEsol": -1.71, "RPBE": -1.64}, "agreement": "The methods agree on the sign. In r²SCAN, PBEsol and RPBE that flux has a lower activation energy along the boundary. They span 0.27 eV, or 14% of the largest."}, "log10_rates": {"about": "The common logarithm of (kT/h) exp(−E/kT), per second, with that migration barrier as E. The prefactor is assumed, and entropies and correlation are left out, so it may be off by a few powers of ten. It's for a defect that is already there.", "at_100_C": {"easiest direction": {"r²SCAN": -14.7, "PBEsol": -15.1, "RPBE": -12.1, "spread": 3.0}, "perfect crystal": {"r²SCAN": -32.2, "PBEsol": -31.4, "RPBE": -27.9, "spread": 4.3}}, "at_400_C": {"easiest direction": {"r²SCAN": -2.1, "PBEsol": -2.4, "RPBE": -0.7, "spread": 1.7}, "perfect crystal": {"r²SCAN": -11.9, "PBEsol": -11.4, "RPBE": -9.5, "spread": 2.4}}}}, "structures": {"of": "Zr in place of Al, with one Al vacancy, at the boundary, relaxed in r²SCAN", "cell_A": [[8.4672, 0.0, 0.0], [4.2336, 7.3328, 0.0], [0.0, 0.0, 28.9184]], "boundary_at_z_A": 14.46, "symbols": "Ir Ir Ir Ir Ir Ir Ir Ir Al Al Al Al Al Al Al Al Al Al Al Al Ir Ir Ir Ir Ir Ir Ir Ir Ir Ir Ir Ir Ir Ir Ir Ir Ir Ir Ir Ir Ir Ir Ir Ir Ir Ir Ir Ir Ir Ir Ir Ir Ir Ir Ir Ir Ir Ir Ir Ir Ir Ir Ir Ir Ir Ir Ir Ir Ir Ir Ir Ir Ir Ir Ir Ir Al Al Al Al Al Al Al Al Al Al Al Al Al Al Al Al Al Al Al Al Al Al Al Al Al Al Al Al Al Al Al Al Al Al Al Al Al Al Al Al Al Al Al Al Al Al Al Al Al Al Zr", "lowest_form_A": [[3.18, 3.06, 1.29], [3.18, 3.06, 27.63], [5.29, 6.72, 1.29], [5.29, 6.72, 27.63], [7.41, 3.06, 1.29], [7.41, 3.06, 27.63], [9.53, 6.72, 1.29], [9.53, 6.72, 27.63], [3.18, 0.61, 0.0], [1.06, 1.83, 1.96], [1.06, 1.83, 26.96], [5.29, 4.28, 0.0], [3.18, 5.5, 1.96], [3.18, 5.5, 26.96], [7.41, 0.61, 0.0], [5.29, 1.83, 1.96], [5.29, 1.83, 26.96], [9.53, 4.28, 0.0], [7.41, 5.5, 1.96], [7.41, 5.5, 26.96], [3.18, 0.61, 2.97], [1.06, 1.84, 4.66], [3.18, 3.06, 6.36], [3.18, 0.61, 8.07], [1.06, 1.84, 9.79], [3.18, 3.06, 11.46], [3.18, 0.58, 13.08], [3.18, 0.56, 15.7], [3.18, 3.05, 17.42], [1.06, 1.83, 19.12], [3.18, 0.61, 20.83], [3.18, 3.05, 22.54], [1.06, 1.83, 24.26], [3.18, 0.61, 25.95], [5.29, 4.28, 2.96], [3.18, 5.5, 4.64], [5.29, 6.72, 6.36], [5.29, 4.29, 8.06], [3.18, 5.5, 9.75], [5.29, 6.74, 11.48], [5.33, 4.3, 13.16], [5.32, 4.29, 15.75], [5.29, 6.72, 17.43], [3.18, 5.5, 19.12], [5.29, 4.28, 20.84], [5.29, 6.72, 22.54], [3.18, 5.5, 24.26], [5.29, 4.28, 25.95], [7.41, 0.61, 2.96], [5.29, 1.84, 4.66], [7.41, 3.06, 6.37], [7.41, 0.61, 8.06], [5.29, 1.84, 9.78], [7.41, 3.05, 11.51], [7.41, 0.63, 13.19], [7.41, 0.61, 15.72], [7.41, 3.05, 17.43], [5.29, 1.83, 19.12], [7.41, 0.61, 20.83], [7.41, 3.05, 22.54], [5.29, 1.83, 24.26], [7.41, 0.61, 25.95], [9.52, 4.28, 2.96], [7.41, 5.5, 4.66], [9.53, 6.72, 6.36], [9.53, 4.29, 8.06], [7.41, 5.5, 9.78], [9.53, 6.74, 11.48], [9.49, 4.3, 13.16], [9.5, 4.29, 15.75], [9.53, 6.72, 17.43], [7.41, 5.5, 19.12], [9.53, 4.28, 20.84], [9.53, 6.72, 22.54], [7.41, 5.5, 24.26], [9.53, 4.28, 25.95], [3.18, 3.06, 3.79], [3.18, 0.61, 5.52], [1.06, 1.83, 7.24], [3.18, 3.01, 8.96], [1.08, 1.82, 12.39], [1.06, 1.82, 16.42], [3.18, 0.61, 18.23], [3.18, 3.05, 19.95], [1.06, 1.83, 21.69], [3.18, 0.61, 23.43], [3.18, 3.06, 25.13], [5.29, 6.72, 3.79], [5.29, 4.28, 5.49], [3.18, 5.5, 7.22], [5.33, 6.75, 8.98], [5.29, 4.29, 10.64], [3.18, 5.51, 12.38], [5.33, 6.71, 14.4], [3.18, 5.5, 16.42], [5.29, 4.27, 18.25], [5.29, 6.72, 19.95], [3.18, 5.5, 21.69], [5.29, 4.28, 23.43], [5.29, 6.72, 25.13], [7.41, 3.06, 3.79], [7.41, 0.62, 5.49], [5.29, 1.83, 7.24], [7.41, 3.06, 8.99], [7.41, 0.61, 10.65], [5.27, 1.83, 12.38], [7.42, 3.09, 14.41], [5.3, 1.82, 16.42], [7.41, 0.61, 18.24], [7.41, 3.05, 19.95], [5.29, 1.83, 21.69], [7.41, 0.61, 23.43], [7.41, 3.06, 25.13], [9.52, 6.72, 3.79], [9.53, 4.28, 5.49], [7.41, 5.51, 7.23], [9.49, 6.75, 8.98], [9.53, 4.29, 10.64], [7.41, 5.53, 12.36], [9.51, 6.71, 14.4], [7.41, 5.5, 16.44], [9.53, 4.27, 18.25], [9.53, 6.72, 19.95], [7.41, 5.5, 21.69], [9.53, 4.28, 23.43], [9.53, 6.72, 25.13], [3.18, 3.04, 14.4]], "top_of_the_easiest_route_A": [[3.18, 3.06, 1.29], [3.18, 3.06, 27.63], [5.29, 6.72, 1.29], [5.29, 6.72, 27.63], [7.41, 3.06, 1.29], [7.41, 3.06, 27.63], [9.53, 6.72, 1.29], [9.53, 6.72, 27.63], [3.18, 0.61, 0.0], [1.06, 1.83, 1.96], [1.06, 1.83, 26.96], [5.29, 4.28, 0.0], [3.18, 5.5, 1.96], [3.18, 5.5, 26.96], [7.41, 0.61, 0.0], [5.29, 1.83, 1.96], [5.29, 1.83, 26.96], [9.53, 4.28, 0.0], [7.41, 5.5, 1.96], [7.41, 5.5, 26.96], [3.18, 0.61, 2.96], [1.06, 1.84, 4.66], [3.18, 3.06, 6.37], [3.19, 0.62, 8.07], [1.08, 1.85, 9.8], [3.2, 3.07, 11.52], [3.38, 0.36, 13.14], [3.09, 0.56, 15.76], [3.17, 3.05, 17.43], [1.04, 1.82, 19.16], [3.16, 0.6, 20.85], [3.17, 3.05, 22.55], [1.05, 1.83, 24.27], [3.17, 0.61, 25.95], [5.3, 4.28, 2.96], [3.18, 5.5, 4.65], [5.3, 6.73, 6.37], [5.31, 4.29, 8.07], [3.2, 5.5, 9.77], [5.3, 6.73, 11.49], [5.25, 4.25, 13.22], [5.29, 4.27, 15.73], [5.26, 6.7, 17.46], [3.16, 5.49, 19.13], [5.28, 4.27, 20.85], [5.28, 6.72, 22.55], [3.17, 5.5, 24.26], [5.29, 4.28, 25.95], [7.41, 0.61, 2.96], [5.3, 1.84, 4.65], [7.42, 3.06, 6.37], [7.42, 0.62, 8.07], [5.31, 1.85, 9.77], [7.42, 3.05, 11.49], [7.5, 0.67, 13.17], [7.43, 0.62, 15.74], [7.38, 3.04, 17.46], [5.28, 1.82, 19.13], [7.4, 0.6, 20.85], [7.4, 3.05, 22.55], [5.29, 1.83, 24.26], [7.4, 0.61, 25.95], [9.53, 4.28, 2.96], [7.42, 5.5, 4.65], [9.54, 6.73, 6.36], [9.54, 4.29, 8.07], [7.43, 5.51, 9.76], [9.59, 6.76, 11.38], [9.4, 4.58, 13.14], [9.44, 4.23, 15.76], [9.52, 6.72, 17.41], [7.4, 5.49, 19.12], [9.51, 4.27, 20.85], [9.52, 6.72, 22.55], [7.4, 5.5, 24.26], [9.52, 4.28, 25.95], [3.18, 3.06, 3.78], [3.18, 0.62, 5.49], [1.07, 1.84, 7.25], [3.19, 3.06, 8.96], [3.17, 0.64, 10.67], [1.03, 1.82, 16.59], [3.17, 0.6, 18.26], [3.16, 3.05, 19.95], [1.05, 1.83, 21.71], [3.17, 0.61, 23.43], [3.17, 3.05, 25.14], [5.3, 6.73, 3.78], [5.3, 4.28, 5.49], [3.19, 5.5, 7.22], [5.31, 6.73, 8.97], [5.31, 4.29, 10.68], [3.17, 5.54, 12.49], [5.3, 6.69, 14.41], [3.14, 5.46, 16.38], [5.27, 4.27, 18.25], [5.28, 6.71, 19.96], [3.16, 5.49, 21.69], [5.28, 4.27, 23.43], [5.29, 6.72, 25.14], [7.42, 3.06, 3.78], [7.42, 0.62, 5.49], [5.3, 1.84, 7.22], [7.43, 3.06, 8.97], [7.46, 0.64, 10.67], [5.33, 1.81, 12.49], [7.38, 3.08, 14.41], [5.24, 1.82, 16.38], [7.38, 0.6, 18.25], [7.39, 3.05, 19.96], [5.28, 1.83, 21.69], [7.4, 0.61, 23.43], [7.4, 3.05, 25.14], [9.53, 6.72, 3.78], [9.54, 4.28, 5.49], [7.42, 5.5, 7.21], [9.55, 6.73, 8.93], [9.54, 4.26, 10.67], [7.27, 5.42, 12.37], [9.58, 6.75, 14.55], [7.36, 5.47, 16.4], [9.51, 4.28, 18.26], [9.51, 6.72, 19.95], [7.4, 5.5, 21.69], [9.52, 4.27, 23.43], [9.52, 6.72, 25.14], [2.03, 2.4, 13.97]]}, "run_times": ["search for forms and paths on the learned potential PET-MAD (127 atoms): 479 s on 16 vCPUs (AMD EPYC).", "force constants on the learned potential PET-MAD, from which DFT's optimiser starts, 4 runs (127 atoms): 22 to 96 s each on 8 vCPUs (AMD EPYC, Intel Xeon).", "r²SCAN relaxations of forms, paths and saddles in the DFT code, 4 runs (127 atoms): 13 to 55 s each on one H100.", "search for forms and paths on the learned potential PET-MAD, 6 runs (127 atoms): 3 to 137 s each on 8 vCPUs (AMD EPYC, Intel Xeon).", "r²SCAN single point, with a search for lower electronic states, in the DFT code, 9 runs (127 atoms): 36 to 43 s each on one H100.", "PBEsol stresses of the perfect crystal, for its lattice, in the DFT code (2 atoms): 8 s on 16 vCPUs (AMD EPYC).", "PBEsol single point, with a search for lower electronic states, in the DFT code, 5 runs (127 atoms): 18 to 25 s each on one H100.", "RPBE stresses of the perfect crystal, for its lattice, in the DFT code (2 atoms): 8 s on 16 vCPUs (AMD EPYC).", "RPBE single point, with a search for lower electronic states, in the DFT code, 5 runs (127 atoms): 18 to 27 s each on one H100.", "r²SCAN single point, with a search for lower electronic states, in the DFT code (128 atoms): 44 s on one H200.", "PBEsol single point, with a search for lower electronic states, in the DFT code (128 atoms): 16 s on one H200.", "RPBE single point, with a search for lower electronic states, in the DFT code (128 atoms): 17 s on one H200.", "r²SCAN relaxations of forms, paths and saddles in the DFT code, 4 runs (127 atoms): 238 to 841 s each on 8 vCPUs (AMD EPYC 9755).", "r²SCAN single point, with a search for lower electronic states, in the DFT code (128 atoms): 322 s on 16 vCPUs (AMD EPYC).", "PBEsol single point, with a search for lower electronic states, in the DFT code (128 atoms): 93 s on 16 vCPUs (AMD EPYC).", "RPBE single point, with a search for lower electronic states, in the DFT code (128 atoms): 83 s on 16 vCPUs (AMD EPYC)."]}